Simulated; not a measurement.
{"formula": "CaRhIn6", "space_group": "P4/mmm", "property": "plasma frequency and Fermi velocity", "method": {"name": "r²SCAN", "program": "The DFT code and BoltzTraP2 26.3.1", "known_error": "In our tests on 28 metals, its plasma frequencies missed the measured ones by 13% in the median and were mostly too high, most of all in the magnets Fe and FeSn, at 1.7 and 2.6 times the measured."}, "notes": ["BoltzTraP2 interpolated the bands from 660 irreducible k-points. The sums over the Fermi surface are at 300 K, without spin–orbit coupling. The plasma frequency is Drude's, unscreened. All electrons are taken to have one mean free path λ, which isn't calculated. Correlations that make electrons heavier are left out."], "structure": {"cell": {"a": 4.556, "c": 9.62}, "sites": [["Ca", "1a", 0, 0, 0], ["Rh", "1b", 0, 0, 0.5], ["In", "2h", 0.5, 0.5, 0.1423], ["In", "4i", 0, 0.5, 0.3408]], "relaxed_in": "r²SCAN", "starting_structure": "a guess, made by putting other elements into a known structure and scaling its cell"}, "values": {"plasma_frequency_eV": 5.14, "rms_fermi_velocity_1e5_m_per_s": 8.96, "resistivity_times_mean_free_path_1e-16_ohm_m2": 17.3, "lowest_plasma_frequency_eV": 4.97, "highest_plasma_frequency_eV": 5.23, "resistivity_times_mean_free_path_along_best_axis_1e-16_ohm_m2": 16.4, "resistivity_times_mean_free_path_along_worst_axis_1e-16_ohm_m2": 19.3}, "ground_state": {"method": "r²SCAN", "program": "dft", "energy_above_hull_meV_per_atom": 55, "magnetic_order": "none"}, "notes_on_the_results": {"notes": ["The plasma frequency is 5.23 eV in the ab plane and 4.97 along c, with a root mean square of 5.14. On their own k-mesh, these sums have 0.31 states per eV and atom at the Fermi level.", "The resistivity times λ is 16.4 × 10⁻¹⁶ Ω m² in the ab plane and 19.3 along c, with a harmonic mean of 17.3."]}, "run_times": {"this_property": ["r²SCAN single point with band energies, 2 runs (8 atoms, 216 k-points): 16 s (bands at 50 k-points) and 23 s (bands at 108 k-points) on 4 vCPUs (AMD EPYC).", "r²SCAN single point with band energies, 5 runs (8 atoms, 216 k-points): from 9 s (bands at 256 k-points) to 19 s (bands at 320 k-points) on 16 vCPUs (AMD EPYC), summing to 66 s.", "BoltzTraP2, band interpolation and Boltzmann transport, 4 runs (8 atoms, 4 bands): from 6 s (50 irreducible k-points) to 7 s (660 irreducible k-points) on 4 vCPUs (AMD EPYC), summing to 27 s.", "Together these used 22 vCPU-minutes."]}}